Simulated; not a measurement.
{"formula": "Sr2Ag6P5", "space_group": "I4/mmm", "property": "Bader charges", "method": {"name": "r²SCAN, with Bader's analysis of the density", "program": "our DFT code", "known_error": "In our tests on over 100 crystals, our DFT code's and VASP's mean charges of an element differed by 0.01 e in the median, and by about 0.3 e at most, in perchlorates, where our DFT code's match a calculation with all the electrons."}, "notes": ["Sites are numbered by element in the order of the structure's list, and are given only where an element's atoms differ by 0.05 e or more.", "A Bader charge is not an oxidation state: in a salt it's usually smaller, and in an alloy it also counts how the atoms share the space.", "Our own script averages the atoms' charges, and gives any maximum of the density on a bond between two like atoms of a non-metal or metalloid to those atoms.", "Electrons between the atoms, as in an electride, count as an atom's unless the density has a maximum there."], "structure": {"cell": {"a": 4.341, "c": 27.242}, "sites": [["Sr", "4e", 0, 0, 0.1496], ["Ag", "4d", 0, 0.5, 0.25], ["Ag", "8g", 0, 0.5, 0.0543], ["P", "2a", 0, 0, 0], ["P", "4e", 0, 0, 0.3055], ["P", "4e", 0, 0, 0.3874]], "relaxed_in": "r²SCAN", "starting_structure": "a guess, made by putting other elements into another crystal's structure, and relaxing or resizing it with learned potentials"}, "values": {"mean_charges_e": {"Sr": 1.45, "Ag": 0.11, "P": -0.71}, "charges_of_unlike_sites_e": {"Ag1": 0.04, "Ag2": 0.14, "P1": -0.6, "P2": -0.72, "P3": -0.75}, "mean_basin_volumes_Å3": {"Sr": 18.3, "Ag": 19.1, "P": 21.1}}, "ground_state": {"method": "r²SCAN", "program": "our DFT code", "energy_above_hull_meV_per_atom": 81, "magnetic_order": "none"}, "run_times": {"this_property": ["Our DFT code, r²SCAN single point with Bader charges (13 atoms, 400 k-points): 34 s on 4 vCPUs (AMD EPYC)."]}}